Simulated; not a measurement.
{"formula": "KSr3PtO6", "space_group": "R-3c", "property": "plasma frequency and Fermi velocity", "method": {"name": "r²SCAN", "program": "The DFT code and BoltzTraP2 26.3.1", "known_error": "In our tests on 28 metals, its plasma frequencies missed the measured ones by 13% in the median and were mostly too high, most of all in the magnets Fe and FeSn, at 1.7 and 2.6 times the measured."}, "notes": ["BoltzTraP2 interpolated the bands from 3668 irreducible k-points. The sums over the Fermi surface are at 300 K, without spin–orbit coupling. The plasma frequency is Drude's, unscreened. All electrons are taken to have one mean free path λ, which isn't calculated. Correlations that make electrons heavier are left out.", "These are the figures of the magnetic order that is given, and can change much with that order.", "The remaining notes are on the crystal's structure and ground state.", "Without a U, r²SCAN can turn an insulating oxide or halide with moments into a metal.", "The magnetic orders were compared without spin–orbit coupling, which is strong on Pt, and can change which is lowest.", "r²SCAN can give a metal moments that are too large, or that the real one lacks, and can choose the wrong order."], "caution": "The crystal's structure or ground state is in some doubt; see the notes after the results.", "values": {"plasma_frequency_eV": 0.89, "rms_fermi_velocity_1e5_m_per_s": 1.15, "resistivity_times_mean_free_path_1e-16_ohm_m2": 76.2, "lowest_plasma_frequency_eV": 0.79, "highest_plasma_frequency_eV": 0.93, "resistivity_times_mean_free_path_along_best_axis_1e-16_ohm_m2": 68.6, "resistivity_times_mean_free_path_along_worst_axis_1e-16_ohm_m2": 98.0, "spin_polarisation_of_current_percent": -99}, "structure": {"cell": {"a": 9.587, "c": 12.313}, "sites": [["K", "6a", 0, 0, 0.25], ["Sr", "18e", 0.3627, 0, 0.25], ["Pt", "6b", 0, 0, 0], ["O", "36f", 0.0272, 0.1869, 0.4083]], "relaxed_in": "r²SCAN", "starting_structure": "a guess, made by putting other elements into another crystal's structure, and relaxing or resizing it with learned potentials"}, "ground_state": {"method": "r²SCAN", "program": "dft", "energy_above_hull_meV_per_atom": 7, "magnetic_order": "ferromagnetic"}, "notes_on_the_results": {"notes": ["The plasma frequency is 0.93 eV in the ab plane and 0.79 along c, with a root mean square of 0.89.", "The resistivity times λ is 68.6 × 10⁻¹⁶ Ω m² in the ab plane and 98.0 along c, with a harmonic mean of 76.2.", "The mean plasma frequency is 0.06 eV for the majority spin and 0.88 eV for the minority spin, which add in squares. In these sums the two spins have 0.00 and 0.34 states per eV and atom. With one relaxation time, the current's spin polarisation is 99%, in favour of the minority spin.", "The remaining notes are on the crystal's structure and ground state.", "The Pt ions lie on a symmetry axis and, by a rough count from the net moment, may have their d level partly filled. Uniform strains that split it led to no clearly lower state, but no run started from a Jahn–Teller distortion that alternates from ion to ion. So r²SCAN could have missed a gap that needs such a distortion, or an order of the orbitals or charges.", "The ground state's Fermi level lies about 0.2 eV below a gap of about 2.5 eV, with 2 holes between them for every 22 atoms."]}, "run_times": {"this_property": ["r²SCAN single point with band energies, 18 runs (22 atoms, 8×8×8 k-mesh, spin-polarised): from 17 s (bands at 35 k-points) to 1.8 min (bands at 611 k-points) on 16 vCPUs, summing to 19 min.", "BoltzTraP2, band interpolation and Boltzmann transport, 5 runs (22 atoms): from 2 s (10 bands, 35 irreducible k-points) to 13 s (11 bands, 1,340 irreducible k-points) on 4 vCPUs, summing to 26 s.", "BoltzTraP2, band interpolation and Boltzmann transport (22 atoms, 11 bands, 3,668 irreducible k-points): 60 s on 32 vCPUs (Intel Xeon).", "Together these used 5.5 vCPU-hours."]}}